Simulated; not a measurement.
{"formula": "Ti3Al4C6", "space_group": "R-3m", "property": "orbital make-up of the electronic states", "method": {"name": "r²SCAN, with Löwdin's projections of the states", "program": "our DFT code", "known_error": "In our tests on 61 crystals, our DFT code and VASP agreed within 0.05 eV on a centre and 1 point on a share nine times in ten, but another choice of orbitals often changes a share by 10 to 60% of itself, and typically moves a centre by 0.1 eV, or by 0.3 for an early metal's d and 0.7 for a metal's p."}, "notes": ["Our DFT code projects the states on free atoms' orbitals, made orthogonal by Löwdin's method, and our own script averages over energy, so counts and shares are approximate.", "A shell's centre is the mean energy of the middle 80% of its filled states, over all its element's atoms, and its marks are the means around their 10% and 90% points. Its count includes its share of the bonds, so a formally empty shell has one too.", "Energies are from the Fermi level, and states are counted down to −17 eV. A shell may have gaps between its marks, so its centre is a mean and needn't be a level. Weight in a distant band can pull a mark far out, and the centre too.", "Densities of states are of both spins, and are converged to about 5%, except beside narrow peaks and in dips. Those at the Fermi level are averaged over about 0.1 eV, so beside a steep edge they take in its tail.", "The rest of the states lies in shells that aren't named, such as most elements' outer s, or in no orbital, as between the atoms. Most metals' empty p shells aren't projected on, so their neighbours' counts and shares take in part of that weight."], "structure": {"cell": {"a": 3.214, "c": 47.064}, "sites": [["Ti", "3a", 0, 0, 0], ["Ti", "6c", 0, 0, 0.385], ["Al", "6c", 0, 0, 0.1469], ["Al", "6c", 0, 0, 0.2351], ["C", "6c", 0, 0, 0.0789], ["C", "6c", 0, 0, 0.1939], ["C", "6c", 0, 0, 0.3073]], "relaxed_in": "r²SCAN", "starting_structure": "a guess, made by putting other elements into another crystal's structure, and relaxing or resizing it with learned potentials"}, "values": {"filled_shells": {"Ti 3d": {"electrons_per_atom": 2.7, "centre_eV": -3.07, "lower_mark_eV": null, "upper_mark_eV": -1.1}, "Al 3p": {"electrons_per_atom": 1.5, "centre_eV": null, "lower_mark_eV": null, "upper_mark_eV": -1.6}, "C 2p": {"electrons_per_atom": 3.7, "centre_eV": -2.93, "lower_mark_eV": -5.5, "upper_mark_eV": -0.9}}, "states_at_the_fermi_level_per_eV_per_atom": 0.16, "mean_states_per_eV_per_atom_in_ranges_from_the_fermi_level": {"−1.5 to 0 eV": 0.33, "−0.3 to 0 eV": 0.17, "0 to 0.3 eV": 0.13, "0 to 1.5 eV": 0.19}, "shares_at_the_fermi_level_percent": {"C 2p": 61, "Ti 3d": 32, "Al 3p": 3, "the rest": 4}, "states_at_the_fermi_level_per_eV_per_atom_of_its_element": {"Ti 3d": 0.22, "Al 3p": 0.017, "C 2p": 0.21}}, "ground_state": {"method": "r²SCAN", "program": "our DFT code", "energy_above_hull_meV_per_atom": 75, "magnetic_order": "none"}, "notes_on_the_results": {"notes": ["Part of Al 3p lies far down, among the s bands, which pull its lower mark down to −12.2 eV, and can pull its centre too, which comes out at −6.50 eV, so neither is given as a value.", "Part of Ti 3d lies far down, among the s bands, which pull its lower mark down to −8.0 eV, so that isn't given as a value.", "Within 1.5 eV of the Fermi level the density of states, per eV and atom and averaged over about 0.1 eV, is highest (0.56) at the lower end of that range. Within 1.5 eV of the Fermi level it is lowest (0.11) at +0.95 eV."]}, "run_times": {"this_property": ["Our DFT code, r²SCAN single point with density of states (13 atoms, 13×13×13 k-mesh, 24×24×24 k-mesh for the density of states): 58 s on 16 vCPUs (AMD EPYC)."]}}